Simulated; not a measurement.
{"material": "Fm-3m SrF₂(110) on R3m BaTiO₃(11-20)", "family": "junctions of semiconductors and insulators", "design": {"substrate": "BaTiO3 R3m", "film": "SrF2", "fit": 1}, "method": "One abrupt interface between two stoichiometric slabs in vacuum, at 0 K, with the film strained to the substrate. Indices are on the axes of each space group's standard setting. Each crystal was relaxed beforehand in r²SCAN+rVV10 in VASP. The learned potential PET-MAD ranked its faces and endings, and with D3 chose the arrangement, and but for magnetic metals and some other magnets set the film's thinning and inner displacements and each slab's far face, which DFT holds as they are. r²SCAN+rVV10 in our DFT code (PAW, 480 eV, dipole correction) relaxed up to 6 Å on each side of the interface, and the same atoms of each slab alone, for up to three pairs of endings. The values are those of the pair with the highest work of separation less the cost of its two cuts, which is the potential's less what the bare slabs gain in DFT. Band edges are those of the unstrained bulk crystals in HSE06, plus any spin–orbit shift from r²SCAN in VASP, lined up by the atoms' potentials in each slab's middle, and followed to the interface along any field there.", "check_against_measurements": {"summary": "The valence offsets were compared with published measurements on 103 pairs, whatever face was measured, and the conduction offsets on 40, many of them derived from measured gaps. They were 0.91 and 0.93 eV off (root mean square). Half of the valence offsets were within 0.38 eV, but 19 missed by over 1 eV, and the worst by 3.9 eV. Sorted afterwards, those with a face that is said to be made neutral by a partly filled plane, or with a warning of a field, did no better than predicting no change, and those with a gap of over 6 eV were about 1.2 eV off. The work and the dipole are unchecked. About a fifth of the library was added after this comparison: most of its magnets, ordered alloys and semimetals, every crystal of over 24 atoms, and those with Pr, Nd or a noble gas.", "properties": {"valence offset": {"bar": "missed, with a mean error in a change of 0.92 eV, against a bar of 0.35 and 1.76 for predicting no change", "least_change_taken_as_resolved": "0.95 eV"}, "conduction offset": {"bar": "missed, with a mean error in a change of 0.70 eV, against a bar of 0.35 and 1.42 for predicting no change", "least_change_taken_as_resolved": "0.95 eV"}}}, "known_limit": "Our DFT code often warns that a k-mesh, which is shifted off Γ, lacks the crystal's symmetry. For 107 bulk crystals with that warning, the HSE06 gaps were within 0.1 eV of VASP's. Its effect on the slabs is untested.", "warnings": ["Nothing tests how far the two crystals would react in time, or whether this interface could be grown. Other faces, endings or oxygen contents can give very different values."], "caution": "Some of these results are doubtful; see the notes after them.", "substrate": {"formula": "BaTiO3", "space_group": "R3m", "lattice_lengths_A": [5.654, 5.654, 6.944], "face": "(11-20)", "cells_in_the_ending": 1, "outer_planes_before_relaxing": "O, BaTiO at 1.4 Å, O₂ at 2.8 Å (the cut goes through a plane of O₂, and leaves it partly filled, with O)", "on_the_relaxed_bare_face": "each element's outermost atom lies at a depth of 0.0 Å for O, 1.0 Å for Ba and 1.2 Å for Ti", "hse06_gap_eV": 3.67, "r2scan_rvv10_gap_without_spin_orbit_coupling_eV": 2.6, "spin_orbit_coupling_included": true, "bare_ionisation_energy_eV": 7.02, "bare_electron_affinity_eV": 3.35}, "film": {"formula": "SrF2", "space_group": "Fm-3m", "lattice_lengths_A": [5.774, 5.774, 5.774], "face": "(110)", "cells_in_the_ending": 1, "outer_planes_before_relaxing": "SrF₂, SrF₂ at 2.0 Å", "on_the_relaxed_bare_face": "each element's outermost atom lies at a depth of 0.0 Å for F and 0.1 Å for Sr", "note": "The lattice lengths are the unstrained crystal's, and the bare levels the strained film's.", "hse06_gap_eV": 9.07, "r2scan_rvv10_gap_without_spin_orbit_coupling_eV": 7.5, "spin_orbit_coupling_included": true, "bare_ionisation_energy_eV": 8.63, "bare_electron_affinity_eV": -0.44}, "fit": "1 cell of SrF₂(110) on 1 of BaTiO₃(11-20), with [1-10] along [1-10-1], in 22.7 Å² and 62 atoms; the film is strained by −1.8% and −2.1% in the plane and +1.8% along its normal", "values": {"valence_offset_eV": -3.01, "conduction_offset_eV": 2.39, "work_of_separation_J_per_m2": 0.89, "shortest_distance_across_A": 2.4, "interface_dipole_eV": -1.4, "alignment": "straddling (type I), with the lower conduction edge in BaTiO₃ and the higher valence edge in BaTiO₃"}, "standard_errors": {}, "definitions": {"valence_offset_eV": "The film's valence edge less the substrate's.", "conduction_offset_eV": "The film's conduction edge less the substrate's.", "work_of_separation_J_per_m2": "The energy to part the interface into two relaxed slabs, with the film still strained.", "shortest_distance_across_A": "The shortest distance between an atom of the substrate and one of the film.", "interface_dipole_eV": "How far joining raises the film's levels against the substrate's, from where a common vacuum level puts them."}, "search": ["the learned potential PET-MAD, with D3's dispersion, relaxed 32 placings, and has a work of separation of 0.99 J/m² for this one", "BaTiO₃ ends, before relaxing and in one cell of its face, in O, BaTiO at 1.4 Å, O₂ at 2.8 Å (the cut goes through a plane of O₂, and leaves it partly filled, with O)", "SrF₂ ends, before relaxing and in one cell of its face, in SrF₂, SrF₂ at 2.0 Å"], "other_endings": [], "bonding": "shortest distance across 2.40 Å (Sr–O, the film's atom first); contacts within 1.17 times their covalent radii and 0.7 Å of both atoms' shortest: Sr–O 4.4 per nm² at 2.40 Å, F–Ba 8.8 per nm² at 2.96 Å", "structure": {"cell_A": [[4.002, 0.0, 0.0], [0.015, 5.664, 0.0], [0.0, 0.0, 51.2]], "symbols": "O Ba Ti O O O Ba Ti O O O Ba Ti O O O Ba Ti O O O Ba Ti O O O Ba Ti O O O Ba Ti O O Sr F F Sr F F Sr F F Sr F F Sr F F Sr F F Sr F F Sr F F Sr F F", "substrate_atoms": 35, "positions_from_the_learned_potential_A": [[1.98, 4.23, 6.59], [4.0, 5.64, 7.62], [2.0, 3.03, 7.84], [3.96, 2.67, 7.76], [1.97, 4.16, 9.25], [1.96, 1.24, 9.1], [4.01, 2.82, 10.62], [2.06, 0.08, 10.56], [3.94, 5.61, 10.56], [1.96, 1.34, 11.98], [1.97, 4.17, 12.02], [4.01, 5.66, 13.41], [2.05, 2.89, 13.41], [3.94, 2.77, 13.41], [1.97, 4.17, 14.81], [1.96, 1.34, 14.84], [4.01, 2.83, 16.24], [2.04, 0.05, 16.24], [3.95, 5.6, 16.24], [1.96, 1.34, 17.64], [1.97, 4.17, 17.67], [4.01, 5.66, 19.07], [2.05, 2.89, 19.07], [3.94, 2.77, 19.07], [1.97, 4.16, 20.42], [1.96, 1.35, 20.56], [0.02, 2.82, 21.82], [2.08, 0.08, 21.98], [3.92, 5.62, 21.9], [1.93, 1.19, 23.48], [1.98, 4.1, 23.15], [3.98, 5.63, 25.41], [2.07, 2.94, 24.48], [3.92, 2.66, 24.64], [1.94, 4.05, 25.9], [1.95, 3.09, 44.47], [3.95, 1.73, 44.61], [3.95, 4.45, 44.61], [3.94, 0.26, 42.6], [1.95, 4.49, 42.52], [1.94, 1.7, 42.52], [1.94, 3.09, 40.45], [3.94, 1.65, 40.48], [3.95, 4.53, 40.48], [3.94, 0.26, 38.39], [1.95, 4.49, 38.39], [1.94, 1.7, 38.39], [1.94, 3.09, 36.31], [3.94, 1.66, 36.31], [3.95, 4.53, 36.31], [3.94, 0.26, 34.24], [1.95, 4.49, 34.24], [1.94, 1.7, 34.24], [1.94, 3.09, 32.19], [3.94, 1.65, 32.13], [3.95, 4.53, 32.14], [3.94, 0.26, 30.05], [1.95, 4.49, 30.12], [1.94, 1.68, 30.08], [1.94, 3.11, 28.11], [3.95, 1.6, 27.76], [3.95, 4.51, 28.04]], "relaxed_positions_A": [[1.98, 4.23, 6.59], [4.0, 5.64, 7.62], [2.0, 3.03, 7.84], [3.96, 2.67, 7.76], [1.97, 4.16, 9.25], [1.96, 1.24, 9.1], [4.01, 2.82, 10.62], [2.06, 0.08, 10.56], [3.94, 5.61, 10.56], [1.96, 1.34, 11.98], [1.97, 4.17, 12.02], [4.01, 5.66, 13.41], [2.05, 2.89, 13.41], [3.94, 2.77, 13.41], [1.97, 4.17, 14.81], [1.96, 1.34, 14.84], [4.01, 2.83, 16.24], [2.04, 0.05, 16.24], [3.95, 5.6, 16.24], [1.96, 1.34, 17.64], [1.97, 4.17, 17.67], [4.01, 5.66, 19.07], [2.05, 2.89, 19.07], [3.94, 2.77, 19.07], [1.97, 4.17, 20.43], [1.96, 1.35, 20.56], [0.01, 2.81, 21.82], [2.08, 0.06, 21.96], [3.92, 5.61, 21.91], [1.93, 1.17, 23.48], [1.97, 4.1, 23.16], [3.98, 5.6, 25.32], [2.05, 2.93, 24.49], [3.92, 2.66, 24.64], [1.94, 4.06, 25.89], [1.94, 3.1, 44.45], [3.94, 1.73, 44.59], [3.95, 4.46, 44.58], [3.93, 0.27, 42.58], [1.95, 4.5, 42.5], [1.94, 1.7, 42.5], [1.94, 3.1, 40.42], [3.94, 1.66, 40.45], [3.95, 4.54, 40.45], [3.94, 0.27, 38.37], [1.95, 4.5, 38.37], [1.94, 1.7, 38.37], [1.94, 3.1, 36.29], [3.94, 1.66, 36.29], [3.95, 4.53, 36.29], [3.94, 0.27, 34.21], [1.95, 4.5, 34.21], [1.94, 1.7, 34.21], [1.94, 3.1, 32.16], [3.94, 1.66, 32.13], [3.94, 4.54, 32.14], [3.93, 0.27, 30.02], [1.95, 4.5, 30.11], [1.94, 1.69, 30.08], [1.94, 3.11, 28.1], [3.94, 1.59, 27.77], [3.94, 4.49, 28.06]], "largest_force_eV_per_A": 0.032}, "notes_on_the_results": {"warnings": ["BaTiO₃'s bare levels, and so the dipole, are those of its partly filled plane, and may be far from a real surface's. So may the line-up, where the crystals hardly bond."]}, "run_times": ["structure search with the learned potential PET-MAD and D3 (62 atoms): 222 s on 16 vCPUs (AMD EPYC).", "r²SCAN+rVV10 potentials and edges of a bulk crystal in our DFT code, 2 runs (3 to 5 atoms): 8 s each on 16 vCPUs (Intel Xeon).", "HSE06 band edges of a bulk crystal in our DFT code, 2 runs (3 to 5 atoms): 6 to 9 s each on 16 vCPUs (AMD EPYC, Intel Xeon).", "r²SCAN+rVV10 relaxation of a slab in our DFT code, 3 runs (27 to 62 atoms): 23 to 157 s each on 16 vCPUs (AMD EPYC).", "r²SCAN+rVV10 single point of a slab in our DFT code, 3 runs (27 to 62 atoms): 13 to 47 s each on 16 vCPUs (AMD EPYC)."]}